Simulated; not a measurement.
{"property": "local vibrational modes of a defect", "host": "Hf₀.₅Zr₀.₅O₂ in hafnia's polar orthorhombic form, with Hf and Zr in alternate (001) planes", "formula": "HfZrO4", "defect": "N on a site of O paired with N on a site of O", "symbol": "N_O–N_O", "charge": "+3", "space_group_of_the_host": "Pc", "series": ["Local modes of N on a site of O paired with another defect, in Hf₀.₅Zr₀.₅O₂ in hafnia's polar orthorhombic form, with Hf and Zr in alternate (001) planes", "Local modes of N_O–N_O in Hf₀.₅Zr₀.₅O₂ in hafnia's polar orthorhombic form, with Hf and Zr in alternate (001) planes, by charge", "Local modes of N_O–N_O(+3) across hosts"], "method": "Every value is calculated by DFT, and not measured, in the plane-wave PAW program VASP 6.6.1, and is in the meta-GGA r²SCAN unless it's under another method's name. The cell has 96 sites, on the lattice of r²SCAN in our DFT code, with one mean-value k-point, a cutoff of 500 eV and the PAW files Hf_sv_GW, N_GW_new, O_GW_new and Zr_sv_GW. Its charge has a uniform background, and its forces no correction for that. Each run began with a rough one in PBEsol, from neutral atoms, whose mismatch in charge can set off a BRMIX warning there. The form and spin that it starts from were the lowest at this charge in HSE06, in a search of many sites, shapes and spins in our DFT code, on an earlier build, in which this charge is stable for some Fermi levels. That leaves out states whose carrier spreads into the host's bands. Such a search misses a lower form in about 4% of cases. r²SCAN relaxed that start, and moved each light atom (N#2 and N#1) by ±0.02 Å along three axes. The other force constants began as the perfect supercell's in r²SCAN, with guessed springs for new bonds. Those that a local mode needs were then calculated, by further moves along it, until at least 95% of it lay along calculated moves. That analysis is by our own code. To compare methods, the screened hybrid HSE06 and the GGAs PBEsol and RPBE were each set to relax the defect in that cell, and to move it there along the highest of those modes, up to three (only the highest of a degenerate set), allowing for a small change in their shape. All keep that one lattice. Each method's own would change its values. There is no dispersion term, spin–orbit coupling, temperature or zero-point expansion of the lattice.", "lab_check": "For modes of heavier atoms, r²SCAN passed a check against 45 measured lines in semiconductors, with none in an oxide. It found no mode for one. Its harmonic values of the rest were 2.0% off on average and 9% at worst, and its changes between defects in one host were 8% off, with the right sign in 269 of the 270 that were over 3%. HSE06 was about 2% off, and PBEsol and RPBE 3 to 4% too low. Over both H and heavier atoms, 45 isotope shifts were 4.6% off. Most of the measured lines were read in abstracts, reviews and tables, and no mode in a gap of the host's bands was among them.", "known_error": "In 95 defects in oxides, nitrides and other crystals with wide gaps, a cell of about twice this size changed local modes by 0.5% on average and 2.6% at most, but for one that relaxed otherwise. A 2×2×2 k-mesh changed those of about 120 defects by 0.2% on average and 3% at most. Harder PAW files at 950 eV changed 115 defects' modes by 0.5% on average and 7% at most. Moving every atom changed three defects' by at most 0.2%. A mode near a band's edge can count as local in one cell and not in another, and one can be missed if it's weakly localised, above all in a gap, or if it lies mostly on a displaced neighbour. Under 1,000 cm⁻¹ HSE06's values, which come from its forces, are now and then rough. ", "definitions": "A local mode here lies outside the perfect crystal's phonon bands (over 1% above their top, or in a gap and 2.5% clear of them), and has at least 30% of its kinetic energy on the light atoms and their neighbours. The defect's other atoms may have modes of their own, which are given apart, and only where they were calculated and lie over 2% above the bands. The point group is that of the atoms within about 3 Å of the defect, to 0.05 Å. Modes that it makes degenerate are given as one, at their mean, since the cell's shape and its k-points can split them, and can lower the point group too. Wavenumbers are harmonic unless they're called anharmonic, and are for each element's commonest isotope. Whether a mode shows in infrared absorption or Raman scattering isn't calculated. A light atom's force constants and own wavenumbers are with every other atom held, along its three principal axes, and aren't lines of a spectrum. Its quartiles are those of the wavenumbers among which its kinetic energy along that axis is shared once all atoms move. Inside the host's bands these are rough, since they rest mostly on the perfect crystal's force constants, and are no sharp lines. A small v is a vacancy.", "structure_in_r²SCAN": {"shape": "One N lies on a 3-fold site of O, with 1 N at 1.17 Å, 2 Hf at 2.25 to 2.66 Å, 1 Zr at 2.43 Å and 6 O at 2.65 to 2.88 Å. One N lies between the sites, with 1 N at 1.17 Å, 1 Hf at 2.20 Å, 1 Zr at 2.25 Å and 4 O at 2.47 to 2.70 Å. A 4-fold site of O is empty, 2.53 Å from the N and 1.44 Å from the N. Those two atoms are 1.17 Å apart. Of the host's other atoms, these have drawn together: Hf–O from 3.28 to 2.22 Å.", "point_group": "C1", "atoms_Å": {"N#1": "0.000 0.000 0.000", "N#2": "-0.596 0.966 -0.289", "Hf#3": "-2.271 0.784 1.131", "Hf#4": "1.011 -1.867 0.750", "Zr#5": "0.754 0.984 -2.093"}, "largest_force_left_eV/Å": 0.01}, "electrons_in_r²SCAN": {"net_spin_μB": 1, "moments_in_the_atoms'_spheres_μB": {"N#1": 0.33, "N#2": 0.21, "Hf#3": 0.06}, "least_gap_within_one_spin_at_the_k_point_eV": 1.84, "energies_of_other_net_spins_above_it_unrelaxed_eV": {"3 μB": 3.29}}, "top_of_the_host's_phonon_bands_in_r²SCAN": "784 cm⁻¹, from the force constants of a perfect cell of 144 sites. Those lack the long-range field of the longest longitudinal optical waves, which may lie higher, or in a gap. Without that field a gap among the optical bands can also close, and a mode in it then isn't listed.", "local_modes": [{"r²SCAN_wavenumber_cm⁻¹": 1924, "degeneracy": 1, "lies": "145% above the host's phonon bands", "motion": "It mainly stretches N#2–N#1.", "shares_of_its_kinetic_energy": {"N#1": 0.52, "N#2": 0.48}, "moves_for_a_longest_of_1": {"N#1": "0.51 -0.82 0.24", "N#2": "-0.50 0.78 -0.23"}, "changes_of_bonds_with_those_moves": {"N#1–N#2": 1.96, "N#2–Hf#3": -0.17, "N#2–Zr#5": 0.12, "N#1–Hf#4": -1.0, "N#1–Zr#5": 0.38, "N#1–Hf#3": 0.58}, "isotopes_in_r²SCAN": [{"change": "¹⁵N in place of ¹⁴N at N#2 and N#1", "wavenumber_cm⁻¹": 1859, "shift_cm⁻¹": -65.0}], "by_method_cm⁻¹": {"r²SCAN": 1924, "HSE06": 2037, "PBEsol": 1881, "RPBE": 1848}, "methods'_range_as_%_of_their_mean": 9.8}], "light_atoms_in_r²SCAN": [{"atom": "N#2", "neighbours_Å": {"N#1": 1.171, "Hf#3": 2.205, "Zr#5": 2.253}, "principal_axes": [{"axis": "-0.54 0.81 -0.22", "force_constant_eV/Å²": 93.4, "own_wavenumber_cm⁻¹": 1347, "quartiles_cm⁻¹": [270, 460, 1920]}, {"axis": "0.61 0.20 -0.76", "force_constant_eV/Å²": 16.5, "own_wavenumber_cm⁻¹": 567, "quartiles_cm⁻¹": [550, 580, 600]}, {"axis": "0.58 0.55 0.61", "force_constant_eV/Å²": 5.19, "own_wavenumber_cm⁻¹": 318, "quartiles_cm⁻¹": [230, 300, 380]}]}, {"atom": "N#1", "neighbours_Å": {"N#2": 1.171, "Hf#4": 2.252, "Zr#5": 2.432, "Hf#3": 2.656}, "principal_axes": [{"axis": "-0.51 0.82 -0.24", "force_constant_eV/Å²": 101.2, "own_wavenumber_cm⁻¹": 1402, "quartiles_cm⁻¹": [270, 1920, 1920]}, {"axis": "0.67 0.56 0.48", "force_constant_eV/Å²": 5.31, "own_wavenumber_cm⁻¹": 321, "quartiles_cm⁻¹": [250, 310, 370]}, {"axis": "-0.53 -0.09 0.84", "force_constant_eV/Å²": 3.75, "own_wavenumber_cm⁻¹": 270, "quartiles_cm⁻¹": [190, 260, 300]}]}], "bonds_by_method_Å": {"N#1–N#2": {"r²SCAN": 1.171, "HSE06": 1.161, "PBEsol": 1.179, "RPBE": 1.185}}, "host_crystal": {"primitive_cell_Å": ["0.0000 5.0511 0.0000", "-0.0077 0.0000 5.0781", "5.2654 0.0000 -0.0080"], "supercell_matrices": {"96 sites": [[0, 0, 2], [1, 2, 0], [-2, 0, 1]]}}, "run_times": ["r²SCAN relaxation, force constants and local modes, in VASP, in the small cell (96 atoms): 3,931 s on 32 vCPUs (Intel Xeon).", "HSE06 relaxation and displacements, in VASP, in the small cell (96 atoms): 14,418 s on 32 vCPUs (Intel Xeon).", "PBEsol relaxation and displacements, in VASP, in the small cell (96 atoms): 2,447 s on 16 vCPUs (Intel Xeon).", "RPBE relaxation and displacements, in VASP, in the small cell (96 atoms): 1,478 s on 16 vCPUs (AMD EPYC).", "r²SCAN single point at another spin, in VASP, in the small cell (96 atoms): 382 s on 16 vCPUs (AMD EPYC)."]}